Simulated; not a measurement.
{"film": "amorphous Ga₂O₃", "defect": "an oxygen vacancy", "series": "Oxygen vacancies in amorphous Ga₂O₃, from site to site", "method": "Plane-wave PAW DFT in our DFT code, at the one k-point (¼, ¼, ¼) and at the film's own fixed lattice. r²SCAN found the structures, with the middle of a smooth cutoff at 330 eV in the searches and then at 540 eV. HSE06, DD-PBE0 and HISS are single points at those structures, at 510 eV. DD-PBE0 has 1/ε∞ = 0.307 of exact exchange, by the film's calculated ε∞, and HISS is a double range-separated hybrid. An even number of electrons was relaxed without spin, and then tested for a lower magnetic state in r²SCAN, but in the hybrids only at saddles with a narrow gap. \"HSE06, relaxed\" is no single point, but has each structure converged again in HSE06. At each charge DFT relaxed starting structures about the site, and for a full shell that stayed there a learned potential proposed more. The lowest form at the site was taken, which needn't be the lowest in the cell. Where hops were searched, it then settled, step by step, into any lower minimum that it reaches with its electrons kept, either over less than 0.2 eV or, if that minimum is no hop away, by a way no higher than its lowest hop. Values are for the settled form unless they say otherwise. A vacancy lies at that O site of the perfect film which is left over when all O are matched to those by the least movement, so it can move while trapped electrons stay on some of the same metals. An ionised one often settles at another site, and its main level then includes that move. Annealing, which wasn't done, would let an ionised one find lower sites and the glass close up further about it, and so raise its levels. A hop moves an O or H by over 1.5 Å to another site, or changes what an H is bonded to. It keeps any trapped electrons at every minimum and saddle on its way, and in r²SCAN has a barrier back of at least 0.15 eV. Its barrier is r²SCAN's highest saddle over the start, with no zero-point energy or correction for images. Where it has several, those within 0.1 eV of that one were tested too, and some lower ones, as where its prefactor is large. Its rate adds the waiting time over any of them that lengthens the wait by a quarter or more in some method. An untested one may still be the slowest. A rate is along that one way, and counts no time in any minimum but the start. A hop's end may fall further. A single hop may be undone, so these aren't the activation energies of diffusion. Climbing-image nudged elastic bands (NEBs) ran towards the likeliest neighbouring minima. A saddle was sought at each hump, and any that converged was relaxed down both sides, until saddles, or NEBs with no hump, joined the two ends, or a few rounds had run. The lowest hops found are given, with each sort of end in turn. Rates are from harmonic transition-state theory with quantum modes and no thermal expansion, times Skodje and Truhlar's tunnelling factor for a parabolic barrier. A prefactor is one saddle's rate divided by exp(−barrier/kT), so it includes the zero-point energy, which the barrier leaves out. Every method's rate has r²SCAN's prefactor, in which any other mode within 15 cm⁻¹ of zero counts as 15. The modes are the whole cell's, at the lower cutoff. Structures and charges are r²SCAN's. In, Ga and Zn count as bonded to O within 2.65, 2.35 and 2.5 Å, and to H within 2.45, 2.2 and 2.25. A bond to O is broken or made if it passes that by 0.15 Å on both sides. Coordinates are in Å from the O, the vacant site, the H or the middle of two H.", "film's_making": "The film is modelled by 8 cubic, periodic and stoichiometric cells of 180 atoms, with no surface and no hydrogen of their own. A learned potential cooled each from a melt, at 10 K/ps from 1,900 to 700 K, at no pressure. r²SCAN relaxed the cells to zero pressure, though a cube keeps a shear stress of about 1 GPa, and aged them: it put a vacancy (neutral, and +2) or a proton at each O, or a hydride beside each metal atom, relaxed, undid that and relaxed again, and kept any form that was over 0.04 eV lower with no O–O or metal–metal bond. A wider search can still find lower ones. A sputtered or ALD film isn't made so, and its structure may differ.", "known_errors": "At 34 sites r²SCAN's search was repeated with twice the effort and another seed. Of their 50 lowest barriers, 37 stayed within 0.05 eV. The rest moved by a median of 24%, and three several-fold, mostly as the defect began in another form. At the full cutoff and with opposite finite differences, 12 hops' r²SCAN prefactors moved by 0.08 of a decade (root mean square; 20%), but the harmonic approximation itself wasn't tested. Converged again in cells eight times as large, in r²SCAN at the lower cutoff, 61 barriers moved by 0.10 eV (root mean square; 12% of their mean), and most where the defect rearranges the film widely. Nine more had saddles whose filled level lay over r²SCAN's conduction edge or within 0.3 eV of it, and at least four of those ionised. Even with their electrons kept at the defect, the nine fell by 25% on average (17% in HSE06 at those structures), and two by over 75%. At the same structures, 31 r²SCAN barriers differed in VASP by 0.05 eV (root mean square; 6%). Against the RPA at the same structures, 36 barriers of defects with H were on average 12% lower in r²SCAN, and 7 to 8% in HSE06 and DD-PBE0, while HISS's scattered by 12%. For 24 of bare vacancies, the root mean square difference was 5% in HSE06 and DD-PBE0, 10% in r²SCAN and 14% in HISS. ", "lab_check": "We found no measured barrier or rate that is known to be this defect's, so these values are unchecked. Models of films' anneals and transistors' drift that were built on like calculations have missed their tests against measurements.", "cell": {"atoms": "Ga72 O108", "side_Å": 12.96, "film's_density_g/cm³": 5.26}, "site": "cell 8, site 129 (Ga3), an O that was chosen at random, apart from its cell's others", "charges": [{"charge": "+2", "start": {"vacant_O_site_in_the_perfect_film": {"its_metals_(and_how_many_O_each_has)": "Ga at 1.85 Å (4 O), Ga at 1.92 Å (5 O), Ga at 1.95 Å (5 O)", "Bader_charge_e": -1.32, "electron's_potential_energy_over_the_mean_at_O_eV": 0.2}}, "search": "12 relaxations at neighbouring places, 21 NEBs and 19 saddles", "hops": [{"hop": "the vacancy moves", "saddles_on_the_way": 4, "at_the_highest": "a rearrangement on the way", "film's_change": {"furthest_move": "O by 1.61 Å", "move_over_0.5_Å": "9 O and 4 Ga", "bonds_broken": "6 Ga–O", "bonds_made": "6 Ga–O"}, "saddle": {"its_unstable_mode_moves_most": "O", "moving_O's_metals": "Ga at 1.78 Å (4 O), Ga at 1.79 Å (4 O)", "atoms_within_3.5_Å_of_the_moving_O_xyz": "O 0.00 0.00 0.00; Ga -0.58 -0.03 1.69; Ga -0.52 -0.09 -1.70; Ga 1.83 -1.63 0.62; O 1.06 -0.77 2.21; O 0.93 0.60 -2.59; O 2.79 -0.64 -0.57; O -0.90 -1.86 -2.18; O -1.00 1.67 2.38; O -2.34 0.24 -2.03; O -1.81 -1.31 2.18; O 2.34 2.12 -0.80; Ga 0.84 3.00 -0.96; Ga 2.75 0.57 -1.97; O 1.32 -3.22 -0.21", "imaginary_wavenumber_cm⁻¹": 110}, "end": {"metals_about_the_emptied_site": "Ga3"}, "end_over_the_start_eV": {"r²SCAN": -0.38, "HSE06": -0.38, "DD-PBE0": -0.37, "HISS": -0.43, "HSE06, relaxed": -0.38}, "barrier_eV": {"r²SCAN": 0.28, "HSE06": 0.27, "DD-PBE0": 0.26, "HISS": 0.18, "HSE06, relaxed": 0.27}, "barrier's_range_across_methods": {"eV": 0.1, "percent_of_their_mean": 40}, "zero-point_change_eV": 0.0, "other_saddles_that_slow_it": [{"over_r²SCAN's_highest_eV": {"r²SCAN": -0.04, "HSE06": -0.04, "DD-PBE0": -0.03, "HISS": -0.01}, "imaginary_wavenumber_cm⁻¹": 74, "zero-point_change_eV": 0.0, "prefactor_THz": {"100 °C": 1.4, "250 °C": 1.5, "400 °C": 1.6}}, {"over_r²SCAN's_highest_eV": {"r²SCAN": -0.04, "HSE06": -0.1, "DD-PBE0": -0.13, "HISS": -0.12}, "imaginary_wavenumber_cm⁻¹": 98, "zero-point_change_eV": 0.03, "prefactor_THz": {"100 °C": 0.75, "250 °C": 0.94, "400 °C": 1.0}}, {"over_r²SCAN's_highest_eV": {"r²SCAN": -0.13, "HSE06": -0.15, "DD-PBE0": -0.14, "HISS": -0.07}, "imaginary_wavenumber_cm⁻¹": 96, "zero-point_change_eV": 0.0, "prefactor_THz": {"100 °C": 1.2, "250 °C": 1.3, "400 °C": 1.3}}], "rates": {"100 °C": {"prefactor_THz": 2.0, "log10_of_the_rate_per_second": {"r²SCAN": 8.2, "HSE06": 8.5, "DD-PBE0": 8.6, "HISS": 9.5, "HSE06, relaxed": 8.4}, "range_in_decades": 1.3}, "250 °C": {"prefactor_THz": 2.3, "log10_of_the_rate_per_second": {"r²SCAN": 9.2, "HSE06": 9.5, "DD-PBE0": 9.5, "HISS": 10.2, "HSE06, relaxed": 9.5}, "range_in_decades": 0.9}, "400 °C": {"prefactor_THz": 2.4, "log10_of_the_rate_per_second": {"r²SCAN": 9.8, "HSE06": 10.0, "DD-PBE0": 10.1, "HISS": 10.5, "HSE06, relaxed": 10.0}, "range_in_decades": 0.7}}, "notes": ["Its rates count the other saddles given too, while the barrier and the prefactor beside them are those of r²SCAN's highest alone. A height over it is from single points at both saddles, as the search left them, with spin tested only at a narrow gap. Relaxed HSE06 takes HSE06's."]}, {"hop": "the vacancy moves", "saddles_on_the_way": 2, "at_the_highest": "a rearrangement on the way", "film's_change": {"furthest_move": "O by 2.38 Å", "move_over_0.5_Å": "6 O and 2 Ga", "bonds_broken": "5 Ga–O", "bonds_made": "5 Ga–O"}, "saddle": {"its_unstable_mode_moves_most": "O", "moving_O's_metals": "Ga at 1.88 Å (4 O), Ga at 2.01 Å (4 O)", "atoms_within_3.5_Å_of_the_moving_O_xyz": "O 0.00 0.00 0.00; Ga 0.69 -1.53 -0.84; Ga 1.51 1.30 -0.27; Ga 0.52 -0.98 2.15; Ga -2.41 0.37 -0.64; O 1.39 -2.05 0.86; O 1.97 -0.79 -1.90; O -2.58 0.39 1.19; O 1.02 1.84 -1.98; O -0.95 2.59 0.88; O -0.11 0.70 2.84; Ga -1.65 1.53 2.26; O 3.26 0.75 -0.22; O 1.79 2.82 0.85; O -2.42 1.93 -1.53", "imaginary_wavenumber_cm⁻¹": 123}, "end": {"metals_about_the_emptied_site": "Ga3"}, "end_over_the_start_eV": {"r²SCAN": 0.72, "HSE06": 0.83, "DD-PBE0": 0.89, "HISS": 1.02, "HSE06, relaxed": 0.83}, "barrier_eV": {"r²SCAN": 0.93, "HSE06": 1.07, "DD-PBE0": 1.15, "HISS": 1.31, "HSE06, relaxed": 1.07}, "barrier's_range_across_methods": {"eV": 0.37, "percent_of_their_mean": 34}, "zero-point_change_eV": -0.06, "rates": {"100 °C": {"prefactor_THz": 11.0, "log10_of_the_rate_per_second": {"r²SCAN": 0.4, "HSE06": -1.4, "DD-PBE0": -2.5, "HISS": -4.6, "HSE06, relaxed": -1.4}, "range_in_decades": 5.0}, "250 °C": {"prefactor_THz": 7.8, "log10_of_the_rate_per_second": {"r²SCAN": 3.9, "HSE06": 2.6, "DD-PBE0": 1.8, "HISS": 0.3, "HSE06, relaxed": 2.6}, "range_in_decades": 3.6}, "400 °C": {"prefactor_THz": 6.8, "log10_of_the_rate_per_second": {"r²SCAN": 5.8, "HSE06": 4.8, "DD-PBE0": 4.2, "HISS": 3.0, "HSE06, relaxed": 4.8}, "range_in_decades": 2.8}}}, {"hop": "the vacancy moves", "saddles_on_the_way": 3, "at_the_highest": "a rearrangement on the way", "film's_change": {"furthest_move": "O by 2.25 Å", "move_over_0.5_Å": "9 O and 5 Ga", "bonds_broken": "5 Ga–O", "bonds_made": "8 Ga–O"}, "saddle": {"its_unstable_mode_moves_most": "Ga", "moving_O's_metals": "Ga at 1.82 Å (4 O), Ga at 1.89 Å (4 O)", "atoms_within_3.5_Å_of_the_moving_O_xyz": "O 0.00 0.00 0.00; Ga 0.22 -1.60 0.83; Ga 1.19 0.73 -1.27; Ga -2.31 0.70 1.09; O 1.37 2.39 -0.38; O -1.82 2.14 0.07; Ga -0.15 2.80 0.55; O 1.24 -1.21 2.31; O -2.81 -0.71 0.12; O 0.83 -2.76 -0.48; Ga 1.20 0.69 2.80; Ga 0.06 -2.32 -2.14; O 2.89 0.09 -1.36; O 0.50 1.08 -2.97; O -1.12 -2.68 1.48; O 0.59 2.45 2.28; O -1.77 -1.88 -2.35", "imaginary_wavenumber_cm⁻¹": 77}, "end": {"metals_about_the_emptied_site": "Ga3"}, "end_over_the_start_eV": {"r²SCAN": 0.47, "HSE06": 0.68, "DD-PBE0": 0.84, "HISS": 1.19, "HSE06, relaxed": 0.67}, "barrier_eV": {"r²SCAN": 1.09, "HSE06": 1.32, "DD-PBE0": 1.52, "HISS": 1.86, "HSE06, relaxed": 1.32}, "barrier's_range_across_methods": {"eV": 0.76, "percent_of_their_mean": 53}, "zero-point_change_eV": -0.15, "other_saddles_that_slow_it": [{"over_r²SCAN's_highest_eV": {"r²SCAN": -0.01, "HSE06": -0.02, "DD-PBE0": -0.03, "HISS": -0.05}, "imaginary_wavenumber_cm⁻¹": 127, "zero-point_change_eV": -0.14, "prefactor_THz": {"100 °C": 190.0, "250 °C": 91.0, "400 °C": 67.0}}], "rates": {"100 °C": {"prefactor_THz": 130.0, "log10_of_the_rate_per_second": {"r²SCAN": -0.9, "HSE06": -3.9, "DD-PBE0": -6.5, "HISS": -11.0, "HSE06, relaxed": -3.9}, "range_in_decades": 10.2}, "250 °C": {"prefactor_THz": 60.0, "log10_of_the_rate_per_second": {"r²SCAN": 3.0, "HSE06": 0.9, "DD-PBE0": -1.0, "HISS": -4.2, "HSE06, relaxed": 0.9}, "range_in_decades": 7.2}, "400 °C": {"prefactor_THz": 42.0, "log10_of_the_rate_per_second": {"r²SCAN": 5.2, "HSE06": 3.5, "DD-PBE0": 2.1, "HISS": -0.4, "HSE06, relaxed": 3.6}, "range_in_decades": 5.6}}, "notes": ["Its rates count the other saddle given too, while the barrier and the prefactor beside them are those of r²SCAN's highest alone. A height over it is from single points at both saddles, as the search left them, with spin tested only at a narrow gap. Relaxed HSE06 takes HSE06's."]}]}, {"charge": "0", "start": {"vacant_O_site_in_the_perfect_film": {"its_metals_(and_how_many_O_each_has)": "Ga at 1.85 Å (4 O), Ga at 1.92 Å (5 O), Ga at 1.95 Å (5 O)", "Bader_charge_e": -1.32, "electron's_potential_energy_over_the_mean_at_O_eV": 0.2}, "trapped_electrons": {"of_the_highest_filled_level": "Ga with 3 O has 28% (and gains 0.81 e), Ga with 4 O has 12% (and gains 0.33 e)", "closest_of_those_metals": "Ga–Ga at 2.68 Å, against 3.05 in the perfect film"}}, "search": "13 relaxations at neighbouring places, 14 NEBs and 15 saddles", "ionising": "It can give electrons to the conduction band. In r²SCAN the lowest such way found has its top 1.25 eV over the start. That is only an upper bound, and has no rate, since the band lies well over its true edge at this k-point. That way is lower than any hop that was found at this charge, so in r²SCAN it would probably ionise first.", "hops": [{"hop": "the vacancy moves", "saddles_on_the_way": 1, "film's_change": {"furthest_move": "O by 2.14 Å", "move_over_0.5_Å": "1 O", "bonds_broken": "1 Ga–O", "bonds_made": "1 Ga–O"}, "saddle": {"its_unstable_mode_moves_most": "O", "moving_O's_metals": "Ga at 1.83 Å (4 O), Ga at 1.84 Å (4 O)", "atoms_within_3.5_Å_of_the_moving_O_xyz": "O 0.00 0.00 0.00; Ga -0.78 0.07 1.66; Ga -0.75 -0.32 -1.65; Ga 1.48 -1.84 0.31; Ga 0.39 2.36 -0.91; O 0.68 0.31 -2.62; O 0.61 0.28 2.82; O 2.67 -0.98 -0.84; O -1.98 -1.28 1.90; O 2.14 1.91 -1.07; O -1.44 1.74 2.22; O -1.12 -2.05 -2.24; O -2.56 0.04 -2.03; Ga 2.54 0.34 -2.14", "imaginary_wavenumber_cm⁻¹": 337}, "end": {"trapped_electrons": {"of_the_highest_filled_level": "Ga with 3 O has 31% (and gains 0.88 e), Ga with 4 O has 13% (and gains 0.33 e)", "closest_of_those_metals": "Ga–Ga at 2.71 Å, against 3.43 in the perfect film"}, "metals_about_the_emptied_site": "Ga3"}, "end_over_the_start_eV": {"r²SCAN": -0.31, "HSE06": -0.31, "DD-PBE0": -0.31, "HISS": -0.32, "HSE06, relaxed": -0.3}, "barrier_eV": {"r²SCAN": 1.35, "HSE06": 1.59, "DD-PBE0": 1.72, "HISS": 1.85, "HSE06, relaxed": 1.6}, "barrier's_range_across_methods": {"eV": 0.49, "percent_of_their_mean": 30}, "zero-point_change_eV": -0.06, "rates": {"100 °C": {"prefactor_THz": 110.0, "log10_of_the_rate_per_second": {"HSE06": -7.4, "DD-PBE0": -9.2, "HISS": -10.9, "HSE06, relaxed": -7.6}, "range_in_decades": 3.5}, "250 °C": {"prefactor_THz": 94.0, "log10_of_the_rate_per_second": {"HSE06": -1.3, "DD-PBE0": -2.6, "HISS": -3.8, "HSE06, relaxed": -1.5}, "range_in_decades": 2.5}, "400 °C": {"prefactor_THz": 87.0, "log10_of_the_rate_per_second": {"HSE06": 2.0, "DD-PBE0": 1.1, "HISS": 0.1, "HSE06, relaxed": 1.9}, "range_in_decades": 1.9}}, "notes": ["At the saddle, in r²SCAN, the highest filled level lies over the conduction edge or within 0.3 eV of it, so in a larger cell the band may take its electrons.", "At the saddle, in HSE06, DD-PBE0 and HISS, two electrons are unpaired, though the structure was found without spin."]}]}], "note_on_the_runs": "A run of rough relaxations has up to four, with the time of all and the steps of the longest.", "run_times": ["rough r²SCAN relaxations of a search, in our DFT code, 7 runs (179 atoms): 54 to 460 s each on 8 vCPUs (AMD EPYC).", "rough r²SCAN bands, with their saddles and descents, in our DFT code, 35 runs (179 atoms): 127 to 1,647 s each on 8 vCPUs (AMD EPYC).", "r²SCAN saddle search and single point, in our DFT code, 5 runs (179 atoms): 323 to 935 s each on 8 vCPUs (AMD EPYC).", "single points in HSE06, DD-PBE0, HISS, with the search for lower states, in our DFT code, 8 runs (179 atoms): 34 to 199 s each on one H200.", "HSE06 saddle search and single point, in our DFT code, 4 runs (179 atoms): 24 to 32 s each on one H200.", "r²SCAN relaxation and single point, in our DFT code, 4 runs (179 atoms): 243 to 274 s each on 8 vCPUs (AMD EPYC).", "HSE06 relaxation and single point, in our DFT code, 4 runs (179 atoms): 21 to 27 s each on one H200.", "the whole cell's rough r²SCAN force constants, by finite differences, in our DFT code, 6 runs (179 atoms): 182 to 204 s each on one H200.", "the whole cell's rough r²SCAN force constants, by finite differences, in our DFT code, 4 runs (179 atoms): 182 to 215 s each on one H100.", "single points in r²SCAN, HSE06, DD-PBE0, HISS, with the search for lower states, in our DFT code, 6 runs (179 atoms): 38 to 52 s each on one H100."]}